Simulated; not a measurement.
{"material": "amorphous Si₈₅Sc₁₅ oxynitride with 27% N", "family": "silicate, aluminate and oxynitride glasses", "design": {"Al": 0, "Mg": 0, "Sr": 0, "La": 0, "Y": 0, "Sc": 15, "Ta": 0, "Ti": 0, "nitrogen": 27}, "nominal_atomic_percent": {"Si": 31.53, "Sc": 5.56, "O": 45.92, "N": 16.98}, "method": "One small cell of this glass, which a learned potential quenched from the melt. r²SCAN in the DFT code relaxed the atoms without spin, in a cell whose volume the potential had set, and HSE06 was run on the result. A gap lies between a cell's highest filled and lowest empty levels at Γ, so tail and defect states count. The formation energy is from the elements' crystals and O₂ and N₂ molecules, with no correction. The quench is many orders of magnitude faster than any real melt's, and the glass has no hydrogen or pores, so a deposited film may be denser or lighter. This composition may crystallise, unmix or lose nitrogen when it is really melted.", "check_against_measurements": "None of these values has been checked against measurements.", "atoms_in_the_cell": {"N": 13, "O": 36, "Sc": 5, "Si": 24}, "shows_crystalline_order": false, "formation_energy_ev_per_atom": -2.434, "r2scan_gap_ev": 3.139, "hse06_gap_ev": 4.217, "relaxation": {"converged": true, "steps": 7, "energy_change_ev": -0.141, "largest_force_left_ev_per_angstrom": 0.032}, "structure_from_the_learned_potential": {"cubic_cell_side_angstrom": 10.066, "positions_angstrom": {"N": [[0.161, 5.962, 5.694], [9.332, 7.969, 7.556], [4.539, 9.512, 5.636], [10.001, 8.643, 4.963], [0.455, 1.31, 4.139], [7.749, 3.481, 6.934], [2.858, 1.904, 5.747], [0.471, 3.192, 6.289], [2.524, 0.465, 1.998], [10.052, 5.118, 8.29], [4.476, 1.745, 3.646], [5.462, 7.84, 3.133], [0.448, 4.072, 3.563]], "O": [[6.701, 6.097, 1.375], [8.389, 0.282, 6.545], [7.43, 6.5, 8.913], [6.581, 8.34, 7.261], [7.898, 6.719, 4.714], [0.978, 0.6, 9.75], [2.516, 4.8, 5.096], [2.815, 8.21, 3.911], [1.203, 4.959, 0.871], [4.911, 5.31, 3.125], [9.196, 6.688, 0.639], [8.178, 4.208, 0.329], [8.114, 8.407, 2.301], [4.276, 6.736, 0.707], [0.848, 0.432, 6.721], [9.582, 2.621, 8.861], [4.228, 7.903, 8.196], [2.572, 8.581, 0.03], [10.043, 6.825, 3.083], [5.432, 4.326, 5.782], [2.139, 3.557, 8.96], [4.506, 2.163, 0.805], [5.662, 1.832, 6.102], [8.085, 1.453, 0.647], [10.058, 2.745, 1.584], [8.117, 2.572, 3.658], [7.838, 9.109, 9.51], [4.808, 7.153, 5.659], [6.899, 9.953, 4.042], [6.218, 9.813, 1.41], [0.545, 8.866, 1.625], [3.583, 1.126, 8.599], [6.091, 0.915, 9.121], [2.362, 6.255, 8.968], [5.296, 3.219, 8.361], [2.723, 3.245, 2.34]], "Sc": [[1.311, 9.47, 3.537], [7.507, 1.341, 5.155], [1.761, 1.719, 8.338], [6.166, 5.906, 4.733], [3.922, 3.746, 4.299]], "Si": [[1.201, 1.71, 5.62], [4.29, 1.147, 5.265], [9.652, 9.381, 6.422], [9.476, 7.087, 4.602], [0.952, 4.518, 5.174], [9.679, 2.569, 3.407], [9.972, 6.431, 7.271], [1.736, 9.758, 0.735], [4.8, 1.905, 9.262], [6.085, 3.291, 6.916], [9.467, 7.695, 1.851], [7.758, 8.01, 8.331], [7.858, 5.818, 0.276], [7.068, 0.287, 0.143], [5.245, 6.482, 2.002], [6.7, 9.044, 2.763], [3.416, 7.368, 9.515], [8.926, 2.759, 0.288], [9.312, 3.591, 7.504], [1.454, 4.945, 9.288], [3.621, 1.732, 2.157], [4.304, 8.263, 4.417], [5.025, 8.355, 6.853], [1.254, 3.897, 2.064]]}}, "structure_relaxed_by_dft": {"cubic_cell_side_angstrom": 10.066, "positions_angstrom": {"N": [[0.154, 5.987, 5.694], [9.333, 7.973, 7.543], [4.526, 9.519, 5.658], [9.976, 8.672, 4.939], [0.529, 1.323, 4.116], [7.73, 3.436, 6.934], [2.864, 1.926, 5.846], [0.435, 3.191, 6.247], [2.51, 0.466, 1.937], [10.066, 5.092, 8.268], [4.393, 1.732, 3.666], [5.485, 7.854, 3.139], [0.426, 4.081, 3.558]], "O": [[6.698, 6.109, 1.368], [8.399, 0.295, 6.582], [7.445, 6.493, 8.908], [6.583, 8.333, 7.28], [7.902, 6.692, 4.701], [0.96, 0.545, 9.665], [2.495, 4.806, 5.073], [2.837, 8.23, 3.916], [1.202, 4.945, 0.846], [4.92, 5.328, 3.123], [9.185, 6.703, 0.645], [8.185, 4.216, 0.335], [8.13, 8.423, 2.328], [4.286, 6.737, 0.703], [0.868, 0.424, 6.699], [9.586, 2.634, 8.858], [4.236, 7.89, 8.208], [2.555, 8.552, 0.002], [10.051, 6.835, 3.086], [5.426, 4.333, 5.775], [2.162, 3.513, 8.961], [4.5, 2.174, 0.817], [5.65, 1.838, 6.093], [8.092, 1.47, 0.654], [0.003, 2.732, 1.593], [8.138, 2.541, 3.697], [7.833, 9.11, 9.529], [4.81, 7.162, 5.661], [6.905, 9.967, 4.066], [6.235, 9.839, 1.434], [0.543, 8.874, 1.608], [3.602, 1.067, 8.644], [6.095, 0.937, 9.143], [2.376, 6.216, 8.942], [5.249, 3.213, 8.349], [2.701, 3.245, 2.35]], "Sc": [[1.356, 9.497, 3.516], [7.506, 1.349, 5.203], [1.823, 1.672, 8.299], [6.165, 5.914, 4.733], [3.899, 3.752, 4.303]], "Si": [[1.216, 1.713, 5.617], [4.269, 1.156, 5.293], [9.655, 9.401, 6.405], [9.465, 7.118, 4.59], [0.931, 4.524, 5.168], [9.683, 2.552, 3.418], [9.945, 6.421, 7.268], [1.724, 9.754, 0.686], [4.789, 1.91, 9.283], [6.061, 3.288, 6.917], [9.479, 7.713, 1.857], [7.771, 8.019, 8.342], [7.864, 5.822, 0.282], [7.072, 0.302, 0.158], [5.244, 6.5, 2.005], [6.716, 9.069, 2.789], [3.406, 7.343, 9.512], [8.945, 2.765, 0.285], [9.295, 3.565, 7.484], [1.474, 4.896, 9.266], [3.595, 1.728, 2.15], [4.322, 8.281, 4.431], [5.021, 8.353, 6.867], [1.238, 3.903, 2.063]]}}, "run_times": ["a learned potential's quench at 7 K/ps in LAMMPS, 4 melts to a run, 4 runs (399 to 402 atoms): 5,190 to 5,293 s each on 4 vCPUs (AMD EPYC).", "a learned potential's quench of 6 small cells in LAMMPS (81 atoms): 215 s on 4 vCPUs (AMD EPYC).", "r²SCAN relaxation, 6 runs (78 to 81 atoms): 31 to 63 s each on 16 vCPUs (AMD EPYC).", "r²SCAN single point, 6 runs (78 to 81 atoms): 5 to 13 s each on 16 vCPUs (AMD EPYC).", "HSE06 single point, 6 runs (78 to 81 atoms): 12 to 22 s each on 16 vCPUs (AMD EPYC)."]}